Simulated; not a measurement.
{"material": "Fm-3m YSe(100) on R-3m RbSmSe₂(10-11)", "family": "metals on semiconductors and insulators", "design": {"substrate": "RbSmSe2", "film": "YSe", "fit": 1}, "method": "One abrupt interface between two stoichiometric slabs in vacuum, at 0 K, with the film strained to the substrate. Indices are on the axes of each space group's standard setting. Each crystal was relaxed beforehand in r²SCAN+rVV10 in VASP. The learned potential PET-MAD ranked its faces and endings, and with D3 chose the arrangement, and but for magnetic metals and some other magnets set the film's thinning and inner displacements and each slab's far face, which DFT holds as they are. r²SCAN+rVV10 in our DFT code (PAW, 480 eV, dipole correction) relaxed up to 6 Å on each side of the interface, and the same atoms of each slab alone, for up to three pairs of endings. The values are those of the pair with the highest work of separation less the cost of its two cuts, which is the potential's less what the bare slabs gain in DFT. Band edges are those of the unstrained bulk crystals in HSE06, plus any spin–orbit shift from r²SCAN in VASP, lined up by the atoms' potentials in each slab's middle, and followed to the interface along any field there.", "check_against_measurements": {"summary": "The barriers were compared with published measurements on 249 pairs, whatever face was measured and with a pair's two barriers related by its measured gap, and were 0.45 eV off for electrons and 0.53 for holes (root mean square), with the largest misses on wide gaps. Their differences between two substrates under one metal beat predicting none, though for electrons only narrowly without the gaps of over 5 eV, but those between two metals on one substrate didn't: they were 0.44 eV off against 0.38, though 70% of those measured at 0.2 eV or more had the right sign. The works were compared with those of 62 pairs, mostly from liquid drops on ceramics or glass and then raised by 28% (the median by which the solid metals' calculated surface energies exceed their liquids' measured surface tensions), and were 0.76 J/m² too high on average, most of all on nitrides, SiC and diamond, and their differences were worse than predicting none (1.04 against 0.54 J/m²). The dipole is unchecked. Where two metals' barriers were calculated to differ by 0.65 eV or more, the measured difference was typically a third of that, so a ranking of metals is the calculation's, and may not hold in real contacts. The 25 electron barriers that were calculated at 0.6 eV or less, with 1.5 eV or more for holes, were 0.5 eV too low on average. About a fifth of the library was added after this comparison: most of its magnets, ordered alloys and semimetals, every crystal of over 24 atoms, and those with Pr, Nd or a noble gas. Eleven electron barriers with those metals, seven of them Cr's, were then 0.77 eV off, or 0.43 without Cr on BN, which was 2.2 eV too low. Three more were stopped unfinished.", "properties": {"electron barrier": {"bar": "missed, with an error in a change of substrate of 0.63 eV, against a bar of 0.40 and 1.31 for predicting no change", "least_change_taken_as_resolved": "0.65 eV"}, "hole barrier": {"bar": "missed, with an error in a change of substrate of 0.80 eV, against a bar of 0.40 and 1.71 for predicting no change", "least_change_taken_as_resolved": "0.8 eV"}}, "failed": {"a barrier's change between two metals on one substrate": "an error of 0.44 eV, against a bar of 0.40 and 0.38 for predicting no change", "work of separation": "an error in a change of 1.04 J/m², against a bar of 0.45 and 0.54 for predicting no change"}}, "known_limit": "Against measurements of liquid metals on crystals with a gap, this method's works of separation did worse than predicting no change. They are those of ideal, clean faces, and can be many times the measured ones, above all on diamond, SiC and nitrides. Where our DFT code holds a lanthanide's 4f shell in the core, it uses pslibrary's PAW files with an added f projector. That projector was set by agreement with VASP, so a repeat in VASP isn't wholly independent.", "warnings": ["The 4f electrons of Sm are held in the core, as for a trivalent atom, by pslibrary's PAW files with an added f projector that was set by agreement with VASP.", "Nothing tests how far the two crystals would react in time, or whether this interface could be grown. Other faces, endings or oxygen contents can give very different values."], "caution": "Some of these results are doubtful; see the notes after them.", "substrate": {"formula": "RbSmSe2", "space_group": "R-3m", "lattice_lengths_A": [4.289, 4.289, 23.726], "face": "(10-11)", "cells_in_the_ending": 2, "outer_planes_before_relaxing": "Rb, Se₂ at 0.9 Å, Sm₂ at 1.8 Å, Se₂ at 2.8 Å", "on_the_relaxed_bare_face": "each element's outermost atom lies at a depth of 0.0 Å for Rb, 1.0 Å for Se and 2.1 Å for Sm", "hse06_gap_eV": 2.51, "r2scan_rvv10_gap_without_spin_orbit_coupling_eV": 2.19, "spin_orbit_coupling_included": true, "bare_ionisation_energy_eV": 4.6, "bare_electron_affinity_eV": 2.09}, "film": {"formula": "YSe", "space_group": "Fm-3m", "lattice_lengths_A": [5.742, 5.742, 5.742], "face": "(100)", "cells_in_the_ending": 1, "outer_planes_before_relaxing": "YSe, YSe at 2.9 Å", "on_the_relaxed_bare_face": "each element's outermost atom lies at a depth of 0.0 Å for Se and 0.4 Å for Y", "note": "The lattice lengths are the unstrained crystal's, and the bare levels the strained film's.", "bare_work_function_eV": 2.61}, "fit": "8 cells of YSe(100) on 4 of RbSmSe₂(10-11), with [01-1] along [01-1-1], in 137.3 Å² and 160 atoms; the film is strained by +3.0% and +1.1% in the plane and −0.4% along its normal", "values": {"electron_barrier_eV": 0.1, "hole_barrier_eV": 2.42, "work_of_separation_J_per_m2": 0.46, "shortest_distance_across_A": 2.89, "interface_dipole_eV": 0.43}, "standard_errors": {"electron_barrier_eV": 0.2, "hole_barrier_eV": 0.2, "interface_dipole_eV": 0.2}, "definitions": {"electron_barrier_eV": "The substrate's conduction edge less the Fermi level.", "hole_barrier_eV": "The Fermi level less the substrate's valence edge.", "work_of_separation_J_per_m2": "The energy to part the interface into two relaxed slabs, with the film still strained.", "shortest_distance_across_A": "The shortest distance between an atom of the substrate and one of the film.", "interface_dipole_eV": "How far joining raises the film's levels against the substrate's, from where a common vacuum level puts them.", "standard_errors": "Rough allowances for tied endings, a field in a slab, charge in r²SCAN's bands or a semimetal's gap on the k-mesh. They aren't statistical, and leave out the method's own error."}, "search": ["the learned potential PET-MAD, with D3's dispersion, relaxed 32 placings, and has a work of separation of 0.48 J/m² for this one", "RbSmSe₂(10-11) is made neutral by a partly filled outer plane, and ends, before relaxing and in 2 cells of its face, in Rb, Se₂ at 0.9 Å, Sm₂ at 1.8 Å, Se₂ at 2.8 Å", "YSe ends, before relaxing and in one cell of its face, in YSe, YSe at 2.9 Å", "the potential has no spin, and was given Y in place of Sm"], "other_endings": [], "bonding": "shortest distance across 2.89 Å (Y–Se, the film's atom first); contacts within 1.17 times their covalent radii and 0.7 Å of both atoms' shortest: Y–Se 2.9 per nm² at 2.89–3.05 Å, Se–Rb 2.2 per nm² at 3.09–3.93 Å, Y–Rb 0.7 per nm² at 3.37 Å", "structure": {"cell_A": [[-2.144, 8.005, 0.0], [-15.011, -8.005, 0.0], [0.0, 0.0, 46.08]], "symbols": "Rb Se Se Sm Sm Se Se Rb Rb Se Se Sm Sm Se Se Rb Rb Se Se Sm Sm Se Se Rb Rb Se Se Sm Sm Se Se Rb Rb Se Se Sm Sm Se Se Rb Rb Se Se Sm Sm Se Se Rb Rb Se Se Sm Sm Se Se Rb Rb Se Se Sm Sm Se Se Rb Rb Se Se Sm Sm Se Se Rb Rb Se Se Sm Sm Se Se Rb Y Se Y Se Y Se Y Se Y Se Y Se Y Se Y Se Y Se Y Se Y Se Y Se Y Se Y Se Y Se Y Se Y Se Y Se Y Se Y Se Y Se Y Se Y Se Y Se Y Se Y Se Y Se Y Se Y Se Y Se Y Se Y Se Y Se Y Se Y Se Y Se Y Se Y Se Y Se Y Se", "substrate_atoms": 80, "positions_from_the_learned_potential_A": [[-4.32, 5.47, 7.05], [-2.17, 7.81, 8.03], [-4.26, -0.14, 8.01], [-6.45, 1.18, 9.14], [-2.13, 1.24, 9.19], [-4.31, 3.11, 9.89], [-8.56, 3.05, 9.94], [-2.09, 5.62, 10.67], [-6.49, 5.64, 10.66], [-6.43, 0.22, 11.73], [-2.15, 0.21, 11.74], [-4.29, 1.99, 12.58], [-8.58, 1.99, 12.58], [-2.14, 3.76, 13.56], [-6.43, 3.76, 13.56], [-6.43, -1.72, 14.42], [-4.29, 6.28, 14.42], [-4.29, 0.8, 15.28], [-8.58, 0.8, 15.28], [-2.14, 2.57, 16.25], [-6.43, 2.57, 16.25], [-8.58, 4.33, 17.23], [-4.29, 4.33, 17.23], [-4.29, -1.15, 18.09], [-2.14, 6.86, 18.09], [-2.14, 1.38, 18.95], [-6.43, 1.38, 18.95], [-8.57, 3.08, 19.8], [-4.29, 3.11, 19.79], [-6.45, 4.86, 20.84], [-2.15, 4.85, 20.8], [-2.04, -0.6, 21.73], [-6.52, -0.66, 21.69], [-8.54, 1.85, 22.52], [-4.25, 2.0, 22.49], [-6.43, 3.64, 23.32], [-2.13, 3.81, 23.36], [-4.33, 5.24, 24.49], [-6.46, -2.99, 24.55], [-4.41, -0.43, 24.5], [-10.75, -2.53, 7.05], [-8.61, -0.2, 8.03], [-12.84, -0.14, 8.01], [-12.88, -6.83, 9.14], [-10.71, 1.24, 9.19], [-10.74, -4.89, 9.89], [-15.0, -4.95, 9.94], [-8.52, -2.39, 10.67], [-12.92, -2.37, 10.66], [-15.0, 0.22, 11.73], [-10.73, 0.21, 11.74], [-12.87, 1.99, 12.58], [-15.01, -6.01, 12.58], [-8.58, -4.25, 13.56], [-12.87, -4.25, 13.56], [-15.01, -1.72, 14.42], [-10.72, -1.72, 14.42], [-12.87, 0.8, 15.28], [-15.01, -7.2, 15.28], [-10.72, 2.57, 16.25], [-12.87, -5.44, 16.25], [-15.01, -3.67, 17.23], [-10.72, -3.67, 17.23], [-12.87, -1.15, 18.09], [-8.58, -1.15, 18.09], [-10.72, 1.38, 18.95], [-12.87, -6.63, 18.95], [-15.02, -4.91, 19.8], [-10.73, -4.93, 19.78], [-12.86, -3.13, 20.83], [-8.58, -3.2, 20.82], [-10.61, -0.67, 21.67], [-15.15, -0.6, 21.72], [-15.06, -6.04, 22.6], [-12.9, 1.86, 22.41], [-12.91, -4.36, 23.27], [-8.55, -4.44, 23.28], [-10.7, -3.25, 24.67], [-15.01, -2.68, 24.5], [-12.64, -0.46, 24.62], [-15.47, -1.52, 38.67], [-0.86, -0.02, 39.03], [-0.86, -0.03, 36.08], [-15.47, -1.52, 35.96], [-15.47, -1.52, 33.17], [-0.86, -0.02, 33.17], [-0.87, -0.02, 30.25], [-15.48, -1.53, 30.26], [-15.51, -1.66, 27.41], [-0.87, -0.04, 27.28], [-14.4, -5.53, 38.67], [-1.93, 3.98, 39.03], [-1.93, 3.98, 36.08], [-14.4, -5.53, 35.96], [-14.4, -5.52, 33.17], [-1.93, 3.98, 33.17], [-1.93, 3.95, 30.27], [-14.39, -5.53, 30.36], [-14.44, -5.52, 27.63], [-1.95, 3.88, 27.35], [-4.48, 5.48, 38.67], [-4.88, -1.02, 39.03], [-4.88, -1.03, 36.08], [-4.48, 5.48, 35.96], [-4.48, 5.48, 33.17], [-4.88, -1.02, 33.17], [-4.89, -1.0, 30.36], [-4.49, 5.48, 30.28], [-4.42, 5.38, 27.41], [-4.9, -1.03, 27.53], [-3.41, 1.48, 38.67], [-5.95, 2.98, 39.03], [-5.95, 2.98, 36.08], [-3.41, 1.48, 35.96], [-3.41, 1.48, 33.17], [-5.96, 2.98, 33.17], [-5.95, 2.96, 30.24], [-3.41, 1.48, 30.41], [-3.38, 1.47, 27.74], [-5.96, 2.9, 27.25], [-8.5, 4.48, 38.67], [-8.9, -2.02, 39.03], [-8.9, -2.03, 36.08], [-8.5, 4.48, 35.96], [-8.5, 4.48, 33.17], [-8.9, -2.02, 33.17], [-8.92, -1.98, 30.33], [-8.5, 4.48, 30.27], [-8.52, 4.45, 27.39], [-8.85, -1.99, 27.46], [-7.43, 0.48, 38.67], [-9.97, 1.98, 39.03], [-9.97, 1.98, 36.08], [-7.43, 0.48, 35.96], [-7.43, 0.48, 33.17], [-9.98, 1.98, 33.17], [-9.96, 1.95, 30.22], [-7.43, 0.49, 30.4], [-7.52, 0.51, 27.7], [-10.05, 1.98, 27.2], [-10.38, -4.53, 38.67], [-12.92, -3.02, 39.03], [-12.92, -3.03, 36.08], [-10.38, -4.53, 35.96], [-10.38, -4.52, 33.17], [-12.93, -3.02, 33.17], [-12.92, -3.03, 30.34], [-10.37, -4.53, 30.27], [-10.42, -4.4, 27.4], [-12.94, -2.99, 27.51], [-11.45, -0.52, 38.67], [-13.99, 0.98, 39.03], [-14.0, 0.98, 36.08], [-11.45, -0.52, 35.96], [-11.45, -0.52, 33.17], [-14.0, 0.98, 33.17], [-14.0, 0.97, 30.27], [-11.47, -0.52, 30.44], [-11.33, -0.57, 27.78], [-14.0, 0.97, 27.32]], "relaxed_positions_A": [[-4.32, 5.47, 7.05], [-2.17, 7.81, 8.03], [-4.26, -0.14, 8.01], [-6.45, 1.18, 9.14], [-2.13, 1.24, 9.19], [-4.31, 3.11, 9.89], [-8.56, 3.05, 9.94], [-2.09, 5.62, 10.67], [-6.49, 5.64, 10.66], [-6.43, 0.22, 11.73], [-2.15, 0.21, 11.74], [-4.29, 1.99, 12.58], [-8.58, 1.99, 12.58], [-2.14, 3.76, 13.56], [-6.43, 3.76, 13.56], [-6.43, -1.72, 14.42], [-4.29, 6.28, 14.42], [-4.29, 0.8, 15.28], [-8.58, 0.8, 15.28], [-2.14, 2.57, 16.25], [-6.43, 2.57, 16.25], [-8.58, 4.33, 17.23], [-4.29, 4.33, 17.23], [-4.29, -1.15, 18.09], [-2.14, 6.86, 18.09], [-2.14, 1.38, 18.95], [-6.43, 1.38, 18.95], [-8.55, 3.1, 19.89], [-4.28, 3.15, 19.88], [-6.44, 4.91, 20.95], [-2.15, 4.92, 20.89], [-2.05, -0.55, 21.8], [-6.5, -0.62, 21.73], [-8.54, 1.83, 22.62], [-4.24, 2.01, 22.55], [-6.42, 3.65, 23.51], [-2.13, 3.86, 23.54], [-4.34, 5.39, 24.55], [-6.48, -2.86, 24.62], [-4.47, -0.35, 24.58], [-10.75, -2.53, 7.05], [-8.61, -0.2, 8.03], [-12.84, -0.14, 8.01], [-12.88, -6.83, 9.14], [-10.71, 1.24, 9.19], [-10.74, -4.89, 9.89], [-15.0, -4.95, 9.94], [-8.52, -2.39, 10.67], [-12.92, -2.37, 10.66], [-15.0, 0.22, 11.73], [-10.73, 0.21, 11.74], [-12.87, 1.99, 12.58], [-15.01, -6.01, 12.58], [-8.58, -4.25, 13.56], [-12.87, -4.25, 13.56], [-15.01, -1.72, 14.42], [-10.72, -1.72, 14.42], [-12.87, 0.8, 15.28], [-15.01, -7.2, 15.28], [-10.72, 2.57, 16.25], [-12.87, -5.44, 16.25], [-15.01, -3.67, 17.23], [-10.72, -3.67, 17.23], [-12.87, -1.15, 18.09], [-8.58, -1.15, 18.09], [-10.72, 1.38, 18.95], [-12.87, -6.63, 18.95], [-15.03, -4.88, 19.9], [-10.73, -4.89, 19.85], [-12.87, -3.05, 20.88], [-8.57, -3.14, 20.89], [-10.62, -0.63, 21.73], [-15.15, -0.54, 21.77], [-15.06, -6.02, 22.68], [-12.91, 1.89, 22.48], [-12.91, -4.28, 23.39], [-8.55, -4.4, 23.41], [-10.69, -3.07, 24.74], [-15.0, -2.52, 24.55], [-12.61, -0.35, 24.67], [-15.46, -1.54, 38.69], [-0.85, -0.04, 39.05], [-0.85, -0.05, 36.1], [-15.46, -1.54, 35.98], [-15.46, -1.54, 33.19], [-0.85, -0.04, 33.19], [-0.89, -0.03, 30.26], [-15.48, -1.54, 30.29], [-15.53, -1.64, 27.42], [-0.88, -0.05, 27.32], [-14.39, -5.55, 38.69], [-1.92, 3.96, 39.05], [-1.92, 3.96, 36.1], [-14.39, -5.55, 35.98], [-14.39, -5.54, 33.19], [-1.92, 3.96, 33.19], [-1.95, 3.93, 30.23], [-14.39, -5.55, 30.37], [-14.44, -5.54, 27.63], [-1.93, 3.88, 27.27], [-4.47, 5.46, 38.69], [-4.87, -1.04, 39.05], [-4.87, -1.05, 36.1], [-4.47, 5.46, 35.98], [-4.47, 5.46, 33.19], [-4.87, -1.04, 33.19], [-4.87, -1.01, 30.37], [-4.49, 5.46, 30.31], [-4.42, 5.38, 27.44], [-4.89, -1.03, 27.57], [-3.4, 1.46, 38.69], [-5.94, 2.96, 39.05], [-5.94, 2.96, 36.1], [-3.4, 1.46, 35.98], [-3.4, 1.46, 33.19], [-5.95, 2.96, 33.19], [-5.94, 2.94, 30.19], [-3.41, 1.46, 30.42], [-3.37, 1.48, 27.71], [-5.96, 2.88, 27.14], [-8.49, 4.46, 38.69], [-8.89, -2.04, 39.05], [-8.89, -2.05, 36.1], [-8.49, 4.46, 35.98], [-8.49, 4.46, 33.19], [-8.89, -2.04, 33.19], [-8.95, -1.97, 30.34], [-8.52, 4.47, 30.3], [-8.51, 4.43, 27.42], [-8.83, -2.01, 27.51], [-7.42, 0.46, 38.69], [-9.96, 1.96, 39.05], [-9.96, 1.96, 36.1], [-7.42, 0.46, 35.98], [-7.42, 0.46, 33.19], [-9.97, 1.96, 33.19], [-9.94, 1.91, 30.16], [-7.4, 0.47, 30.4], [-7.57, 0.53, 27.67], [-10.08, 1.96, 27.12], [-10.37, -4.55, 38.69], [-12.91, -3.04, 39.05], [-12.91, -3.05, 36.1], [-10.37, -4.55, 35.98], [-10.37, -4.54, 33.19], [-12.92, -3.04, 33.19], [-12.91, -3.04, 30.35], [-10.35, -4.54, 30.28], [-10.42, -4.4, 27.41], [-12.96, -3.02, 27.53], [-11.44, -0.54, 38.69], [-13.98, 0.96, 39.05], [-13.99, 0.96, 36.1], [-11.44, -0.54, 35.98], [-11.44, -0.54, 33.19], [-13.99, 0.96, 33.19], [-14.0, 0.96, 30.27], [-11.48, -0.52, 30.44], [-11.33, -0.6, 27.77], [-14.0, 0.96, 27.34]], "largest_force_eV_per_A": 0.062}, "notes_on_the_results": {"warnings": ["RbSmSe₂'s bare levels, and so the dipole, are those of its partly filled plane, and may be far from a real surface's. So may the line-up, where the crystals hardly bond.", "The Fermi level has reached r²SCAN's own conduction band, whose carriers hold it back, so the barriers are less sure. The edges are read just behind the relaxed atoms."]}, "run_times": ["structure search with the learned potential PET-MAD and D3 (160 atoms): 130 s on 16 vCPUs (AMD EPYC).", "r²SCAN+rVV10 potentials and edges of a bulk crystal in our DFT code (4 atoms): 5 s on 16 vCPUs (AMD EPYC).", "HSE06 band edges of a bulk crystal in our DFT code (4 atoms): 21 s on 16 vCPUs (AMD EPYC).", "r²SCAN+rVV10 relaxation of a slab in our DFT code, 3 runs (80 to 160 atoms): 63 to 750 s each on 16 vCPUs (Intel Xeon).", "r²SCAN+rVV10 single point of a slab in our DFT code, 3 runs (80 to 160 atoms): 44 to 601 s each on 16 vCPUs (Intel Xeon)."]}